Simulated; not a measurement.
{"material": "Fm-3m NaBr(110) on Cmc2₁ BaZnF₄(010)", "family": "junctions of semiconductors and insulators", "design": {"substrate": "BaZnF4", "film": "NaBr", "fit": 1}, "method": "One abrupt interface between two stoichiometric slabs in vacuum, at 0 K, with the film strained to the substrate. Indices are on the axes of each space group's standard setting. Each crystal was relaxed beforehand in r²SCAN+rVV10 in VASP. The learned potential PET-MAD ranked its faces and endings, and with D3 chose the arrangement, and but for magnetic metals and some other magnets set the film's thinning and inner displacements and each slab's far face, which DFT holds as they are. r²SCAN+rVV10 in our DFT code (PAW, 480 eV, dipole correction) relaxed up to 6 Å on each side of the interface, and the same atoms of each slab alone, for up to three pairs of endings. The values are those of the pair with the highest work of separation less the cost of its two cuts, which is the potential's less what the bare slabs gain in DFT. Band edges are those of the unstrained bulk crystals in HSE06, plus any spin–orbit shift from r²SCAN in VASP, lined up by the atoms' potentials in each slab's middle, and followed to the interface along any field there.", "check_against_measurements": {"summary": "The valence offsets were compared with published measurements on 103 pairs, whatever face was measured, and the conduction offsets on 40, many of them derived from measured gaps. They were 0.91 and 0.93 eV off (root mean square). Half of the valence offsets were within 0.38 eV, but 19 missed by over 1 eV, and the worst by 3.9 eV. Sorted afterwards, those with a face that is said to be made neutral by a partly filled plane, or with a warning of a field, did no better than predicting no change, and those with a gap of over 6 eV were about 1.2 eV off. The work and the dipole are unchecked. About a fifth of the library was added after this comparison: most of its magnets, ordered alloys and semimetals, every crystal of over 24 atoms, and those with Pr, Nd or a noble gas.", "properties": {"valence offset": {"bar": "missed, with a mean error in a change of 0.92 eV, against a bar of 0.35 and 1.76 for predicting no change", "least_change_taken_as_resolved": "0.95 eV"}, "conduction offset": {"bar": "missed, with a mean error in a change of 0.70 eV, against a bar of 0.35 and 1.42 for predicting no change", "least_change_taken_as_resolved": "0.95 eV"}}}, "known_limit": "Our DFT code often warns that a k-mesh, which is shifted off Γ, lacks the crystal's symmetry. For 107 bulk crystals with that warning, the HSE06 gaps were within 0.1 eV of VASP's. Its effect on the slabs is untested.", "warnings": ["Nothing tests how far the two crystals would react in time, or whether this interface could be grown. Other faces, endings or oxygen contents can give very different values."], "substrate": {"formula": "BaZnF4", "space_group": "Cmc2_1", "lattice_lengths_A": [4.213, 14.326, 5.765], "face": "(010)", "cells_in_the_ending": 1, "outer_planes_before_relaxing": "F, F at 0.4 Å, Ba at 0.8 Å, ZnF at 1.7 Å", "on_the_relaxed_bare_face": "each element's outermost atom lies at a depth of 0.0 Å for F, 0.9 Å for Ba and 1.4 Å for Zn", "hse06_gap_eV": 7.17, "r2scan_rvv10_gap_without_spin_orbit_coupling_eV": 5.39, "spin_orbit_coupling_included": true, "bare_ionisation_energy_eV": 9.12, "bare_electron_affinity_eV": 1.95}, "film": {"formula": "NaBr", "space_group": "Fm-3m", "lattice_lengths_A": [5.89, 5.89, 5.89], "face": "(110)", "cells_in_the_ending": 1, "outer_planes_before_relaxing": "NaBr, NaBr at 2.1 Å", "on_the_relaxed_bare_face": "each element's outermost atom lies at a depth of 0.0 Å for Br and 0.2 Å for Na", "note": "The lattice lengths are the unstrained crystal's, and the bare levels the strained film's.", "hse06_gap_eV": 5.34, "r2scan_rvv10_gap_without_spin_orbit_coupling_eV": 5.01, "spin_orbit_coupling_included": true, "bare_ionisation_energy_eV": 6.98, "bare_electron_affinity_eV": 1.65}, "fit": "1 cell of NaBr(110) on 1 of BaZnF₄(010), with [1-10] along [100], in 24.3 Å² and 54 atoms; the film is strained by +1.1% and −2.1% in the plane and +0.0% along its normal", "values": {"valence_offset_eV": 2.85, "conduction_offset_eV": 1.02, "work_of_separation_J_per_m2": 0.5, "shortest_distance_across_A": 2.3, "interface_dipole_eV": 0.72, "alignment": "staggered (type II), with the lower conduction edge in BaZnF₄ and the higher valence edge in NaBr"}, "standard_errors": {}, "definitions": {"valence_offset_eV": "The film's valence edge less the substrate's.", "conduction_offset_eV": "The film's conduction edge less the substrate's.", "work_of_separation_J_per_m2": "The energy to part the interface into two relaxed slabs, with the film still strained.", "shortest_distance_across_A": "The shortest distance between an atom of the substrate and one of the film.", "interface_dipole_eV": "How far joining raises the film's levels against the substrate's, from where a common vacuum level puts them."}, "search": ["the learned potential PET-MAD, with D3's dispersion, relaxed 32 placings, and has a work of separation of 0.54 J/m² for this one", "BaZnF₄ ends, before relaxing and in one cell of its face, in F, F at 0.4 Å, Ba at 0.8 Å, ZnF at 1.7 Å", "NaBr ends, before relaxing and in one cell of its face, in NaBr, NaBr at 2.1 Å"], "other_endings": [], "bonding": "shortest distance across 2.30 Å (Na–F, the film's atom first); contacts within 1.17 times their covalent radii and 0.7 Å of both atoms' shortest: Na–F 4.1 per nm² at 2.30 Å, Br–Ba 4.1 per nm² at 3.27 Å", "structure": {"cell_A": [[4.213, 0.0, 0.0], [0.0, 5.765, 0.0], [0.0, 0.0, 53.76]], "symbols": "F F Ba Zn F F F F Zn Ba F F F F Ba Zn F F F F Zn Ba F F F F Ba Zn F F F F Zn Ba F F Na Br Na Br Na Br Na Br Na Br Na Br Na Br Na Br Na Br", "substrate_atoms": 36, "positions_from_the_learned_potential_A": [[2.1, 4.34, 7.43], [2.11, 1.53, 7.85], [4.21, 2.94, 8.37], [2.11, 5.64, 8.86], [0.0, 5.59, 9.12], [2.11, 3.82, 9.95], [2.11, 0.86, 10.61], [0.0, 2.65, 11.35], [2.11, 2.68, 11.55], [4.21, 5.75, 12.33], [2.11, 4.24, 12.72], [2.11, 1.48, 13.12], [0.0, 4.36, 14.55], [4.21, 1.35, 14.95], [2.11, 2.87, 15.34], [4.21, 5.56, 16.14], [2.11, 5.52, 16.31], [4.21, 3.7, 17.02], [0.0, 0.81, 17.82], [2.11, 2.64, 18.53], [0.0, 2.67, 18.7], [2.11, 5.75, 19.49], [4.21, 4.24, 19.88], [4.21, 1.48, 20.29], [2.11, 4.36, 21.71], [2.11, 1.35, 22.12], [4.21, 2.88, 22.5], [2.11, 5.56, 23.29], [0.0, 5.53, 23.5], [2.11, 3.73, 24.2], [2.11, 0.91, 24.94], [0.0, 2.68, 25.75], [2.1, 2.72, 25.93], [4.21, 0.01, 26.52], [2.09, 4.38, 26.91], [2.16, 1.57, 27.53], [3.47, 2.24, 46.09], [3.48, 5.12, 46.33], [1.38, 5.12, 44.3], [1.37, 2.24, 44.16], [3.47, 2.24, 42.08], [3.48, 5.12, 42.14], [1.37, 5.13, 40.03], [1.37, 2.24, 40.03], [3.48, 2.24, 37.95], [3.48, 5.13, 37.95], [1.37, 5.13, 35.87], [1.37, 2.24, 35.87], [3.43, 2.25, 33.75], [3.5, 5.13, 33.81], [1.49, 5.14, 31.69], [1.28, 2.25, 31.69], [3.07, 2.27, 29.5], [3.71, 5.13, 29.68]], "relaxed_positions_A": [[2.1, 4.34, 7.43], [2.11, 1.53, 7.85], [4.21, 2.94, 8.37], [2.11, 5.64, 8.86], [0.0, 5.59, 9.12], [2.11, 3.82, 9.95], [2.11, 0.86, 10.61], [0.0, 2.65, 11.35], [2.11, 2.68, 11.55], [4.21, 5.75, 12.33], [2.11, 4.24, 12.72], [2.11, 1.48, 13.12], [0.0, 4.36, 14.55], [4.21, 1.35, 14.95], [2.11, 2.87, 15.34], [4.21, 5.56, 16.14], [2.11, 5.52, 16.31], [4.21, 3.7, 17.02], [0.0, 0.81, 17.82], [2.11, 2.64, 18.53], [0.0, 2.67, 18.7], [2.11, 5.75, 19.49], [4.21, 4.24, 19.88], [4.21, 1.48, 20.29], [2.11, 4.36, 21.71], [2.11, 1.35, 22.12], [4.22, 2.87, 22.51], [2.11, 5.56, 23.29], [0.01, 5.54, 23.49], [2.12, 3.72, 24.18], [2.12, 0.9, 24.94], [0.01, 2.67, 25.72], [2.12, 2.72, 25.91], [4.23, 0.01, 26.52], [2.1, 4.38, 26.87], [2.17, 1.58, 27.52], [3.45, 2.25, 46.08], [3.46, 5.13, 46.33], [1.36, 5.13, 44.3], [1.35, 2.25, 44.16], [3.45, 2.25, 42.08], [3.46, 5.13, 42.14], [1.35, 5.13, 40.03], [1.35, 2.25, 40.03], [3.45, 2.25, 37.95], [3.45, 5.13, 37.95], [1.35, 5.13, 35.87], [1.35, 2.25, 35.87], [3.41, 2.25, 33.77], [3.48, 5.13, 33.8], [1.45, 5.14, 31.7], [1.25, 2.25, 31.67], [3.08, 2.26, 29.52], [3.66, 5.12, 29.67]], "largest_force_eV_per_A": 0.073}, "run_times": ["structure search with the learned potential PET-MAD and D3 (54 atoms): 143 s on 16 vCPUs (AMD EPYC).", "r²SCAN+rVV10 potentials and edges of a bulk crystal in our DFT code, 2 runs (2 to 12 atoms): 4 to 6 s each on 16 vCPUs (AMD EPYC).", "HSE06 band edges of a bulk crystal in our DFT code, 2 runs (2 to 12 atoms): 5 to 31 s each on 16 vCPUs (AMD EPYC, Intel Xeon).", "r²SCAN+rVV10 relaxation of a slab in our DFT code, 3 runs (18 to 54 atoms): 21 to 117 s each on 16 vCPUs (AMD EPYC, Intel Xeon).", "r²SCAN+rVV10 single point of a slab in our DFT code, 3 runs (18 to 54 atoms): 11 to 50 s each on 16 vCPUs (AMD EPYC, Intel Xeon)."]}